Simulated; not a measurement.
{"material": "Cmce LaOS(201) on F-43m InAs(110)", "family": "junctions of semiconductors and insulators", "design": {"substrate": "InAs", "film": "LaOS", "fit": 1}, "method": "One abrupt interface between two stoichiometric slabs in vacuum, at 0 K, with the film strained to the substrate. Each crystal was relaxed beforehand in r²SCAN+rVV10 in VASP. The learned potential PET-MAD ranked its faces and endings, and with D3 chose the arrangement, and but for a ferromagnet set the film's thinning and inner displacements and each slab's far face, which DFT holds as they are. r²SCAN+rVV10 in our DFT code (PAW, 480 eV, dipole correction) relaxed up to 6 Å on each side of the interface, and the same atoms of each slab alone, for up to three pairs of endings. The values are those of the pair with the highest work of separation less what its two cuts cost in the potential. Band edges are those of the unstrained bulk crystals in HSE06, plus any spin–orbit shift from r²SCAN in VASP, lined up by the atoms' potentials in each slab's middle, and followed to the interface along any field there.", "check_against_measurements": {"summary": "The valence offsets were compared with published measurements on 103 pairs, whatever face was measured, and the conduction offsets on 40, many of them derived from measured gaps. They were 0.91 and 0.93 eV off (root mean square). Half of the valence offsets were within 0.38 eV, but 19 missed by over 1 eV, and the worst by 3.9 eV. Sorted afterwards, those with a face that is said to be made neutral by a partly filled plane, or with a warning of a field, did no better than predicting no change, and those with a gap of over 6 eV were about 1.2 eV off. The work and the dipole are unchecked. About a fifth of the library was added after this comparison: most of its magnets, ordered alloys and semimetals, every crystal of over 24 atoms, and those with Pr, Nd or a noble gas.", "properties": {"valence offset": {"bar": "missed, with a mean error in a change of 0.92 eV, against a bar of 0.35 and 1.76 for predicting no change", "least_change_taken_as_resolved": "0.95 eV"}, "conduction offset": {"bar": "missed, with a mean error in a change of 0.70 eV, against a bar of 0.35 and 1.42 for predicting no change", "least_change_taken_as_resolved": "0.95 eV"}}}, "known_limit": "An outer plane is only partly filled on LaOS(201) (which keeps O of a plane of O₂). Such a face's bare levels may be far from a real surface's, and so may the line-up where the crystals hardly bond. The comparison with measurements didn't count these among its partly filled polar planes. Our DFT code often warns that a k-mesh, which is shifted off Γ, lacks the crystal's symmetry. For 107 bulk crystals with that warning, the HSE06 gaps were within 0.1 eV of VASP's. Its effect on the slabs is untested.", "warnings": ["Nothing tests whether the two crystals would react, or whether this interface could be grown. Other faces, endings or oxygen contents can give very different values."], "caution": "Some of these results are doubtful; see the notes after them.", "substrate": {"formula": "InAs", "space_group": "F-43m", "lattice_lengths_A": [6.088, 6.088, 6.088], "face": "(110)", "cells_in_the_ending": 1, "outer_planes_before_relaxing": "InAs, InAs at 2.2 Å", "hse06_gap_eV": 0.29, "spin_orbit_coupling_included": true, "bare_ionisation_energy_eV": 5.13, "bare_electron_affinity_eV": 4.84}, "film": {"formula": "LaOS", "space_group": "Cmce", "lattice_lengths_A": [13.189, 5.927, 5.923], "face": "(201)", "cells_in_the_ending": 1, "outer_planes_before_relaxing": "O, LaS at 0.4 Å, LaS at 1.8 Å, O₂ at 2.2 Å", "hse06_gap_eV": 2.51, "spin_orbit_coupling_included": true, "bare_ionisation_energy_eV": 4.63, "bare_electron_affinity_eV": 2.12}, "fit": "2 cells of LaOS(201) on 4 of InAs(110), with [010] along [001], in 104.8 Å² and 196 atoms; the film is strained by +2.7% and −2.9% in the plane and +0.5% along its normal", "values": {"valence_offset_eV": -0.53, "conduction_offset_eV": 1.69, "work_of_separation_J_per_m2": 0.74, "shortest_distance_across_A": 2.14, "interface_dipole_eV": -1.03, "alignment": "straddling (type I), with the lower conduction edge in InAs and the higher valence edge in InAs"}, "standard_errors": {}, "definitions": {"valence_offset_eV": "The film's valence edge less the substrate's.", "conduction_offset_eV": "The film's conduction edge less the substrate's.", "work_of_separation_J_per_m2": "The energy to part the interface into two relaxed slabs, with the film still strained.", "shortest_distance_across_A": "The shortest distance between an atom of the substrate and one of the film.", "interface_dipole_eV": "How far joining raises the film's levels against the substrate's, from where a common vacuum level puts them."}, "search": ["the learned potential PET-MAD, with D3's dispersion, relaxed 32 placings, and has a work of separation of 0.75 J/m² for this one", "InAs ends, before relaxing and in one cell of its face, in InAs, InAs at 2.2 Å", "LaOS ends, before relaxing and in one cell of its face, in O, LaS at 0.4 Å, LaS at 1.8 Å, O₂ at 2.2 Å"], "other_endings": [], "bonding": "shortest distance across 2.14 Å (O–In, the film's atom first); contacts within 1.17 times their covalent radii and 0.7 Å of both atoms' shortest: O–In 1.9 per nm² at 2.14–2.16 Å, S–In 1.9 per nm² at 2.58–2.60 Å, La–As 3.8 per nm² at 2.89–3.47 Å", "structure": {"cell_A": [[0.0, 6.088, 0.0], [-17.219, 0.0, 0.0], [0.0, 0.0, 57.6]], "symbols": "In As In As In As In As In As In As In As In As In As In As In As In As In As In As In As In As In As In As In As In As In As In As In As In As In As In As In As In As In As In As In As In As In As In As In As In As In As In As In As In As In As In As In As In As O La S S La O O La S S La O O La S S La O O La S S La O O La S S La O O La S S La O O La S S La O O La S S La O O La S S La O O La S S La O O La S S La O O La S S La O O La S S La O O La S S La O O La S S La O O La S S La O O La S S La O O La S S La O", "substrate_atoms": 88, "positions_from_the_learned_potential_A": [[-12.91, 0.43, 7.94], [-10.76, 1.72, 7.21], [-10.75, 3.03, 9.52], [-12.91, 4.55, 9.64], [-12.91, 0.02, 11.79], [-10.76, 1.55, 11.73], [-10.76, 3.04, 13.91], [-12.91, 4.57, 13.91], [-8.61, 6.09, 16.06], [-10.76, 1.52, 16.06], [-10.76, 3.04, 18.21], [-8.61, 4.57, 18.21], [-12.91, 0.0, 20.37], [-10.76, 1.52, 20.37], [-10.76, 3.04, 22.52], [-12.91, 4.57, 22.52], [-12.95, 0.03, 24.63], [-10.75, 1.5, 24.6], [-10.75, 3.0, 26.75], [-12.97, 4.34, 26.57], [-13.03, 5.7, 28.72], [-10.89, 1.33, 28.73], [-8.61, 0.43, 7.94], [-6.45, 1.72, 7.21], [-6.45, 3.03, 9.52], [-8.6, 4.55, 9.64], [-8.61, 0.02, 11.79], [-6.45, 1.55, 11.73], [-6.46, 3.04, 13.91], [-8.61, 4.57, 13.91], [-4.3, 6.09, 16.06], [-6.46, 1.52, 16.06], [-6.46, 3.04, 18.21], [-4.3, 4.57, 18.21], [-8.61, 0.0, 20.37], [-6.46, 1.52, 20.37], [-6.46, 3.04, 22.52], [-8.61, 4.57, 22.52], [-8.6, 0.01, 24.65], [-6.44, 1.56, 24.69], [-6.46, 3.24, 26.73], [-8.64, 4.65, 26.85], [-8.46, 0.44, 28.74], [-6.49, 2.16, 29.08], [-4.3, 0.43, 7.94], [-2.15, 1.72, 7.21], [-2.14, 3.03, 9.52], [-4.3, 4.55, 9.64], [-4.3, 0.02, 11.79], [-2.15, 1.55, 11.73], [-2.15, 3.04, 13.91], [-4.3, 4.57, 13.91], [-0.0, 6.09, 16.06], [-2.15, 1.52, 16.06], [-2.15, 3.04, 18.21], [-0.0, 4.57, 18.21], [-4.3, 0.0, 20.37], [-2.15, 1.52, 20.37], [-2.15, 3.04, 22.52], [-4.3, 4.57, 22.52], [-4.27, 0.06, 24.62], [-2.12, 1.57, 24.73], [-2.14, 3.04, 26.95], [-4.26, 4.66, 26.8], [-4.58, 0.49, 28.57], [-2.23, 1.63, 29.22], [-17.22, 0.43, 7.94], [-15.06, 1.72, 7.21], [-15.06, 3.03, 9.52], [-17.21, 4.55, 9.64], [-17.22, 0.02, 11.79], [-15.06, 1.55, 11.73], [-15.07, 3.04, 13.91], [0.0, 4.57, 13.91], [-12.91, 6.09, 16.06], [-15.07, 1.52, 16.06], [-15.07, 3.04, 18.21], [-12.91, 4.57, 18.21], [0.0, 0.0, 20.37], [-15.07, 1.52, 20.37], [-15.07, 3.04, 22.52], [0.0, 4.57, 22.52], [-0.02, 6.02, 24.7], [-15.13, 1.49, 24.67], [-15.07, 2.82, 26.95], [-17.17, 4.49, 26.88], [-0.02, 0.18, 28.81], [-14.97, 1.42, 29.22], [-6.14, 3.25, 50.38], [-7.65, 1.75, 49.95], [-10.18, 0.19, 50.39], [-1.85, 4.65, 48.87], [-5.62, 4.39, 48.62], [-7.53, 3.11, 48.09], [-7.36, 0.04, 48.36], [-9.35, 4.73, 47.88], [-3.68, 2.23, 47.64], [-4.58, 0.66, 46.54], [-7.57, 1.55, 46.31], [-9.47, 3.08, 46.05], [-9.32, 0.0, 45.97], [-2.61, 4.5, 45.66], [-5.56, 3.76, 45.48], [-6.54, 5.26, 44.37], [-9.49, 4.48, 44.14], [-2.69, 5.96, 43.8], [-2.69, 2.92, 43.8], [-4.53, 1.45, 43.45], [-7.52, 2.2, 43.26], [-8.41, 0.69, 42.12], [-2.79, 4.48, 41.93], [-4.62, 6.05, 41.59], [-4.62, 3.0, 41.59], [-6.44, 4.49, 41.25], [-9.39, 3.72, 41.01], [-10.38, 5.26, 39.94], [-4.72, 1.43, 39.71], [-6.53, 5.96, 39.37], [-6.54, 2.92, 39.37], [-8.37, 1.45, 39.03], [-2.75, 5.24, 38.83], [-3.64, 3.73, 37.69], [-6.63, 4.48, 37.5], [-8.47, 6.05, 37.16], [-8.47, 3.0, 37.16], [-10.28, 4.49, 36.82], [-4.62, 0.68, 36.58], [-5.59, 2.09, 35.36], [-8.54, 1.48, 35.29], [-10.43, 5.99, 34.95], [-10.31, 3.01, 34.96], [-3.64, 4.37, 34.61], [-6.65, 5.15, 34.29], [-7.47, 3.48, 33.25], [-10.25, 4.63, 33.15], [-3.8, 2.73, 32.54], [-3.63, 5.8, 32.75], [-5.55, 0.99, 32.19], [-8.39, 5.98, 31.27], [-9.49, 1.4, 32.19], [-3.45, 4.23, 30.86], [-5.08, 5.63, 30.45], [-14.75, 0.21, 50.38], [-16.26, 4.79, 49.95], [-1.57, 3.24, 50.39], [-10.46, 1.61, 48.87], [-14.23, 1.34, 48.62], [-16.13, 0.07, 48.09], [-15.97, 3.08, 48.36], [-0.75, 1.69, 47.88], [-12.29, 5.27, 47.64], [-13.19, 3.71, 46.54], [-16.18, 4.59, 46.31], [-0.86, 0.04, 46.05], [-0.71, 3.04, 45.97], [-11.22, 1.45, 45.66], [-14.17, 0.71, 45.48], [-15.15, 2.21, 44.37], [-0.88, 1.43, 44.14], [-11.3, 2.91, 43.8], [-11.3, 5.97, 43.8], [-13.14, 4.49, 43.45], [-16.13, 5.24, 43.26], [-17.02, 3.73, 42.12], [-11.4, 1.43, 41.93], [-13.23, 3.01, 41.59], [-13.23, 6.04, 41.59], [-15.05, 1.45, 41.25], [-0.78, 0.68, 41.01], [-1.78, 2.21, 39.94], [-13.33, 4.48, 39.71], [-15.14, 2.91, 39.37], [-15.14, 5.97, 39.37], [-16.98, 4.49, 39.03], [-11.36, 2.2, 38.83], [-12.25, 0.69, 37.69], [-15.24, 1.43, 37.5], [-17.08, 3.01, 37.16], [-17.08, 6.04, 37.16], [-1.67, 1.45, 36.82], [-13.23, 3.72, 36.58], [-14.17, 5.27, 35.49], [-17.17, 4.48, 35.27], [-1.81, 2.86, 34.89], [-1.81, 5.91, 34.95], [-12.2, 1.6, 34.62], [-15.16, 2.29, 34.44], [-16.15, 0.77, 33.39], [-1.86, 1.32, 33.07], [-12.66, 0.5, 32.61], [-12.25, 3.43, 32.93], [-14.13, 4.9, 32.43], [-17.1, 3.76, 32.14], [-0.77, 5.33, 31.1], [-12.47, 2.21, 30.97], [-13.13, 4.39, 30.4]], "relaxed_positions_A": [[-12.91, 0.43, 7.94], [-10.76, 1.72, 7.21], [-10.75, 3.03, 9.52], [-12.91, 4.55, 9.64], [-12.91, 0.02, 11.79], [-10.76, 1.55, 11.73], [-10.76, 3.04, 13.91], [-12.91, 4.57, 13.91], [-8.61, 6.09, 16.06], [-10.76, 1.52, 16.06], [-10.76, 3.04, 18.21], [-8.61, 4.57, 18.21], [-12.91, 0.0, 20.37], [-10.76, 1.52, 20.37], [-10.76, 3.04, 22.52], [-12.91, 4.57, 22.52], [-12.95, 0.03, 24.63], [-10.76, 1.5, 24.61], [-10.74, 2.99, 26.77], [-12.97, 4.34, 26.57], [-13.03, 5.7, 28.73], [-10.85, 1.3, 28.73], [-8.61, 0.43, 7.94], [-6.45, 1.72, 7.21], [-6.45, 3.03, 9.52], [-8.6, 4.55, 9.64], [-8.61, 0.02, 11.79], [-6.45, 1.55, 11.73], [-6.46, 3.04, 13.91], [-8.61, 4.57, 13.91], [-4.3, 6.09, 16.06], [-6.46, 1.52, 16.06], [-6.46, 3.04, 18.21], [-4.3, 4.57, 18.21], [-8.61, 0.0, 20.37], [-6.46, 1.52, 20.37], [-6.46, 3.04, 22.52], [-8.61, 4.57, 22.52], [-8.61, 0.01, 24.66], [-6.44, 1.54, 24.68], [-6.45, 3.23, 26.72], [-8.63, 4.65, 26.85], [-8.42, 0.42, 28.75], [-6.5, 2.19, 29.1], [-4.3, 0.43, 7.94], [-2.15, 1.72, 7.21], [-2.14, 3.03, 9.52], [-4.3, 4.55, 9.64], [-4.3, 0.02, 11.79], [-2.15, 1.55, 11.73], [-2.15, 3.04, 13.91], [-4.3, 4.57, 13.91], [0.0, 6.09, 16.06], [-2.15, 1.52, 16.06], [-2.15, 3.04, 18.21], [0.0, 4.57, 18.21], [-4.3, 0.0, 20.37], [-2.15, 1.52, 20.37], [-2.15, 3.04, 22.52], [-4.3, 4.57, 22.52], [-4.26, 0.06, 24.63], [-2.12, 1.57, 24.73], [-2.15, 3.04, 26.95], [-4.26, 4.68, 26.82], [-4.58, 0.52, 28.59], [-2.22, 1.65, 29.22], [-17.22, 0.43, 7.94], [-15.06, 1.72, 7.21], [-15.06, 3.03, 9.52], [-17.21, 4.55, 9.64], [-17.22, 0.02, 11.79], [-15.06, 1.55, 11.73], [-15.07, 3.04, 13.91], [0.0, 4.57, 13.91], [-12.91, 6.09, 16.06], [-15.07, 1.52, 16.06], [-15.07, 3.04, 18.21], [-12.91, 4.57, 18.21], [0.0, 0.0, 20.37], [-15.07, 1.52, 20.37], [-15.07, 3.04, 22.52], [0.0, 4.57, 22.52], [-0.02, 6.02, 24.71], [-15.12, 1.49, 24.68], [-15.06, 2.81, 26.96], [-17.16, 4.49, 26.88], [-0.02, 0.18, 28.81], [-14.97, 1.42, 29.24], [-6.14, 3.26, 50.4], [-7.64, 1.76, 49.97], [-10.18, 0.2, 50.42], [-1.85, 4.66, 48.9], [-5.62, 4.4, 48.65], [-7.52, 3.13, 48.11], [-7.35, 0.05, 48.39], [-9.35, 4.74, 47.91], [-3.68, 2.24, 47.67], [-4.58, 0.68, 46.57], [-7.57, 1.56, 46.34], [-9.47, 3.09, 46.08], [-9.32, 0.01, 46.0], [-2.61, 4.51, 45.69], [-5.55, 3.77, 45.51], [-6.54, 5.27, 44.39], [-9.48, 4.49, 44.16], [-2.69, 5.97, 43.82], [-2.69, 2.93, 43.82], [-4.52, 1.46, 43.48], [-7.52, 2.21, 43.29], [-8.41, 0.7, 42.14], [-2.79, 4.49, 41.96], [-4.62, 6.07, 41.62], [-4.62, 3.01, 41.62], [-6.44, 4.5, 41.27], [-9.39, 3.73, 41.04], [-10.38, 5.27, 39.96], [-4.72, 1.45, 39.74], [-6.53, 5.97, 39.4], [-6.53, 2.93, 39.39], [-8.37, 1.46, 39.05], [-2.75, 5.25, 38.86], [-3.64, 3.74, 37.72], [-6.63, 4.49, 37.53], [-8.46, 6.07, 37.19], [-8.47, 3.01, 37.19], [-10.28, 4.5, 36.84], [-4.62, 0.69, 36.61], [-5.59, 2.08, 35.37], [-8.55, 1.49, 35.3], [-10.42, 6.01, 34.98], [-10.31, 3.03, 34.97], [-3.63, 4.39, 34.62], [-6.66, 5.16, 34.31], [-7.46, 3.5, 33.26], [-10.28, 4.65, 33.16], [-3.79, 2.74, 32.55], [-3.64, 5.81, 32.75], [-5.54, 1.0, 32.21], [-8.38, 5.99, 31.3], [-9.5, 1.43, 32.19], [-3.49, 4.24, 30.86], [-5.1, 5.65, 30.45], [-14.75, 0.22, 50.4], [-16.25, 4.8, 49.97], [-1.57, 3.25, 50.42], [-10.46, 1.62, 48.9], [-14.23, 1.36, 48.65], [-16.13, 0.08, 48.11], [-15.96, 3.09, 48.39], [-0.74, 1.7, 47.91], [-12.29, 5.28, 47.67], [-13.18, 3.72, 46.57], [-16.18, 4.6, 46.34], [-0.86, 0.05, 46.08], [-0.71, 3.06, 46.0], [-11.22, 1.46, 45.69], [-14.16, 0.73, 45.51], [-15.15, 2.23, 44.39], [-0.88, 1.45, 44.16], [-11.3, 2.92, 43.82], [-11.3, 5.98, 43.82], [-13.13, 4.5, 43.48], [-16.13, 5.25, 43.29], [-17.02, 3.74, 42.14], [-11.4, 1.45, 41.96], [-13.23, 3.02, 41.62], [-13.23, 6.05, 41.62], [-15.05, 1.46, 41.27], [-0.78, 0.69, 41.04], [-1.77, 2.23, 39.96], [-13.33, 4.49, 39.74], [-15.14, 2.92, 39.4], [-15.14, 5.98, 39.39], [-16.98, 4.5, 39.05], [-11.36, 2.21, 38.86], [-12.25, 0.7, 37.72], [-15.24, 1.45, 37.53], [-17.07, 3.02, 37.19], [-17.07, 6.05, 37.19], [-1.67, 1.46, 36.84], [-13.23, 3.73, 36.61], [-14.16, 5.27, 35.51], [-17.17, 4.49, 35.29], [-1.81, 2.87, 34.92], [-1.82, 5.92, 34.97], [-12.2, 1.61, 34.62], [-15.17, 2.28, 34.45], [-16.15, 0.75, 33.41], [-1.86, 1.33, 33.09], [-12.68, 0.49, 32.62], [-12.25, 3.41, 32.94], [-14.13, 4.86, 32.43], [-17.11, 3.77, 32.17], [-0.79, 5.32, 31.08], [-12.45, 2.19, 30.97], [-13.12, 4.37, 30.4]], "largest_force_eV_per_A": 0.039}, "notes_on_the_results": {"warnings": ["r²SCAN all but closes InAs's gap, so its edges are less sure.", "The interface has rearranged, moving an atom of O in LaOS by 1.8 Å. The work includes that, and another search could end elsewhere."]}, "run_times": ["structure search with the learned potential PET-MAD and D3 (196 atoms): 373 s on 16 vCPUs (AMD EPYC).", "r²SCAN+rVV10 potentials and edges of a bulk crystal in our DFT code, 2 runs (2 to 12 atoms): 4 to 8 s each on 16 vCPUs (AMD EPYC).", "HSE06 band edges of a bulk crystal in our DFT code, 2 runs (2 to 12 atoms): 6 to 12 s each on 16 vCPUs (AMD EPYC).", "r²SCAN+rVV10 relaxation of a slab in our DFT code, 3 runs (88 to 196 atoms): 197 to 725 s each on 16 vCPUs (AMD EPYC, Intel Xeon).", "r²SCAN+rVV10 single point of a slab in our DFT code, 3 runs (88 to 196 atoms): 79 to 471 s each on 16 vCPUs (AMD EPYC)."]}